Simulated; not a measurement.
{"series": "Local modes of B_C–Cl_C in 4H-SiC, by charge", "what_changes": "the charge", "about": "These values are gathered from the members' own records, and the series may have further members that aren't given here. A pair of members is compared in the methods that have both. The methods disagree on it if two put it in opposite orders, each by more than any stated margin, and it's otherwise too close to tell if one is within that margin. Signs are counted likewise. A percentage is null where the mean size is within the margin. Agreement between methods doesn't show that they're right.", "quantities": [{"quantity": "the harmonic wavenumber of the highest local vibrational mode of the defect's light atoms and their neighbours, in cm⁻¹", "methods_and_checks": ["Plane-wave PAW DFT in VASP, by finite displacements, in cells of 64 to 224 sites. Each method relaxes the defect itself, on one fixed lattice. A mode counts as local only outside the host's phonon bands, so a defect with none may still vibrate faster than one whose mode lies in a gap between them. Another method's value is for the mode that is highest in r²SCAN, though it may not be that method's own highest. It's r²SCAN's value times their ratio, which may be from a smaller cell or fewer k-points. A small v is a vacancy. For modes of heavier atoms, r²SCAN passed a check against 45 measured lines in semiconductors, with none in an oxide. It found no mode for one. Its harmonic values of the rest were 2.0% off on average and 9% at worst, and its changes between defects in one host were 8% off, with the right sign in 269 of the 270 that were over 3%. HSE06 was about 2% off, and PBEsol and RPBE 3 to 4% too low."], "members": [{"member": "-2", "note": "In r²SCAN it lies 2% above the host's phonon bands, but so near them that the longest longitudinal optical waves, which the cell lacks, may reach it. The light atom with the largest share is B (62%), which is nearest to Si at 1.86 Å and Si at 1.91 Å.", "r²SCAN": 972.0, "HSE06": 975.0, "PBEsol": 956.0, "RPBE": 961.0}, {"member": "-1", "note": "In r²SCAN it lies 2% above the host's phonon bands, but so near them that the longest longitudinal optical waves, which the cell lacks, may reach it. The light atom with the largest share is B (61%), which is nearest to Si at 1.85 Å and Si at 1.91 Å.", "r²SCAN": 976.0, "HSE06": 979.0, "PBEsol": 961.0, "RPBE": 967.0}, {"member": "0", "note": "In r²SCAN it lies 3% above the host's phonon bands, but so near them that the longest longitudinal optical waves, which the cell lacks, may reach it. The light atom with the largest share is B (66%), which is nearest to Si at 1.85 Å and Si at 1.91 Å.", "r²SCAN": 981.0, "HSE06": 984.0, "PBEsol": 961.0, "RPBE": 970.0}, {"member": "+2", "note": "In r²SCAN it lies 4% above the host's phonon bands, but so near them that the longest longitudinal optical waves, which the cell lacks, may reach it. The light atom with the largest share is B (59%), which is nearest to Si at 1.85 Å and Si at 1.91 Å.", "r²SCAN": 991.0, "HSE06": 994.0, "PBEsol": 973.0, "RPBE": 981.0}], "agreement": {"margin": 10.0, "all methods": {"on_each_member's_sign": {"agree": 4, "disagree": 0}, "on_each_pair's_order": {"agree": 2, "disagree": 0, "too_close_to_tell": 4}}, "HSE06 against r²SCAN": {"on_each_member's_sign": {"agree": 4, "disagree": 0}, "on_each_pair's_order": {"agree": 2, "disagree": 0, "too_close_to_tell": 4}, "mean_difference": 3.0, "mean_absolute_difference_as_percent_of_the_mean_size": 0.3, "mean_absolute_difference_in_changes_between_members_as_percent_of_their_mean_size": 0.0}, "PBEsol against r²SCAN": {"on_each_member's_sign": {"agree": 4, "disagree": 0}, "on_each_pair's_order": {"agree": 2, "disagree": 0, "too_close_to_tell": 4}, "mean_difference": -17.2, "mean_absolute_difference_as_percent_of_the_mean_size": 1.8, "mean_absolute_difference_in_changes_between_members_as_percent_of_their_mean_size": 27.4}, "RPBE against r²SCAN": {"on_each_member's_sign": {"agree": 4, "disagree": 0}, "on_each_pair's_order": {"agree": 2, "disagree": 0, "too_close_to_tell": 4}, "mean_difference": -10.2, "mean_absolute_difference_as_percent_of_the_mean_size": 1.0, "mean_absolute_difference_in_changes_between_members_as_percent_of_their_mean_size": 11.3}}}]}